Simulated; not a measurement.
{"formula": "SrGeOS2", "space_group": "P2_12_12_1", "property": "Raman spectrum", "method": {"name": "harmonic modes at Γ, from force constants, Born charges and Raman tensors by perturbation theory in r²SCAN, with Placzek's formula for a powder's areas at 532 nm and 300 K, off resonance", "program": "The DFT code, with our own scripts for the modes, their symmetries and their areas", "known_error": "In our tests on 40 insulators, half of 110 measured Raman lines were met within 1.4%, and nine in ten within 7%; the line of largest area was the one that is measured strongest in 8 of 10 crystals (whose spectra we took from memory), and no efficiency was set against a measured one."}, "notes": ["Strongest means of largest area. Widths aren't calculated, and a narrow line may stand taller.", "Only a few kinds of bond are examined in naming a mode's motion, so it may also stretch others.", "Stability away from Γ wasn't calculated.", "The remaining notes are on the crystal's structure and ground state.", "The gap in r²SCAN is typically 20 to 30% too narrow, by our tests."], "caution": "Some of these results are doubtful; see the notes after them.", "values": {"lines_allowed_by_symmetry": 57, "strongest_line_cm-1": 429, "strongest_line_percent_of_area": 29, "strongest_line_efficiency_1e-9_per_cm_per_sr": 390, "total_efficiency_1e-9_per_cm_per_sr": 1300, "lines": [{"frequency_cm-1": 44, "symmetry": "B2", "area_percent_of_strongest": null, "kinetic_energy_and_motion": "Sr 66%, S 30%"}, {"frequency_cm-1": 48, "symmetry": "B1", "area_percent_of_strongest": null, "kinetic_energy_and_motion": "Sr 49%, Ge 25%, S 20%"}, {"frequency_cm-1": 54, "symmetry": "A", "area_percent_of_strongest": 6, "kinetic_energy_and_motion": "Ge 33%, Sr 26%, S 22%"}, {"frequency_cm-1": 66, "symmetry": "A", "area_percent_of_strongest": 7, "kinetic_energy_and_motion": "Sr 59%, S 25%"}, {"frequency_cm-1": 67, "symmetry": "B1", "area_percent_of_strongest": 8, "kinetic_energy_and_motion": "Sr 78%, S 16%"}, {"frequency_cm-1": 74, "symmetry": "B3", "area_percent_of_strongest": "<1", "kinetic_energy_and_motion": "S 46%, Sr 37%, Ge 16%"}, {"frequency_cm-1": 78, "symmetry": "B2", "area_percent_of_strongest": 3, "kinetic_energy_and_motion": "Sr 81%"}, {"frequency_cm-1": 81, "symmetry": "A", "area_percent_of_strongest": 3, "kinetic_energy_and_motion": "Sr 54%, Ge 23%, S 20%"}, {"frequency_cm-1": 84, "symmetry": "B3", "area_percent_of_strongest": 1, "kinetic_energy_and_motion": "Sr 42%, Ge 22%, S 19%"}, {"frequency_cm-1": 92, "symmetry": "B2", "area_percent_of_strongest": 1, "kinetic_energy_and_motion": "Ge 61%, S 18%"}, {"frequency_cm-1": 96, "symmetry": "B1", "area_percent_of_strongest": 2, "kinetic_energy_and_motion": "Sr 43%, Ge 36%"}, {"frequency_cm-1": 104, "symmetry": "A", "area_percent_of_strongest": 8, "kinetic_energy_and_motion": "Sr 63%, S 33%"}, {"frequency_cm-1": 110, "symmetry": "B3", "area_percent_of_strongest": 3, "kinetic_energy_and_motion": "Sr 61%, S 32%"}, {"frequency_cm-1": 114, "symmetry": "A", "area_percent_of_strongest": 4, "kinetic_energy_and_motion": "Sr 52%, S 35%"}, {"frequency_cm-1": 120, "symmetry": "B1", "area_percent_of_strongest": 9, "kinetic_energy_and_motion": "S 71%, Sr 24%"}, {"frequency_cm-1": 126, "symmetry": "B2", "area_percent_of_strongest": 5, "kinetic_energy_and_motion": "S 75%, Sr 18%"}, {"frequency_cm-1": 130, "symmetry": "B3", "area_percent_of_strongest": 4, "kinetic_energy_and_motion": "Sr 55%, S 29%"}, {"frequency_cm-1": 139, "symmetry": "A", "area_percent_of_strongest": 3, "kinetic_energy_and_motion": "S 43%, O 41%, Sr 15%"}, {"frequency_cm-1": 142, "symmetry": "B2", "area_percent_of_strongest": 1, "kinetic_energy_and_motion": "S 70%, Sr 23%"}, {"frequency_cm-1": 142, "symmetry": "B3", "area_percent_of_strongest": 2, "kinetic_energy_and_motion": "S 49%, Sr 25%, O 18%"}, {"frequency_cm-1": 143, "symmetry": "A", "area_percent_of_strongest": 10, "kinetic_energy_and_motion": "S 81%"}, {"frequency_cm-1": 144, "symmetry": "B1", "area_percent_of_strongest": 7, "kinetic_energy_and_motion": "S 76%"}, {"frequency_cm-1": 159, "symmetry": "B3", "area_percent_of_strongest": "<1", "kinetic_energy_and_motion": "S 45%, Sr 25%, O 17%"}, {"frequency_cm-1": 166, "symmetry": "B2", "area_percent_of_strongest": 4, "kinetic_energy_and_motion": "Sr 44%, S 41%"}, {"frequency_cm-1": 168, "symmetry": "B1", "area_percent_of_strongest": 2, "kinetic_energy_and_motion": "S 71%, Sr 25%"}, {"frequency_cm-1": 182, "symmetry": "A", "area_percent_of_strongest": 8, "kinetic_energy_and_motion": "S 64%, O 16%"}, {"frequency_cm-1": 184, "symmetry": "B2", "area_percent_of_strongest": 7, "kinetic_energy_and_motion": "S 76%"}, {"frequency_cm-1": 190, "symmetry": "B3", "area_percent_of_strongest": 6, "kinetic_energy_and_motion": "S 68%, O 16%"}, {"frequency_cm-1": 193, "symmetry": "B1", "area_percent_of_strongest": 6, "kinetic_energy_and_motion": "S 79%"}, {"frequency_cm-1": 202, "symmetry": "A", "area_percent_of_strongest": 16, "kinetic_energy_and_motion": "S 61%, Ge 19%, O 18%"}, {"frequency_cm-1": 206, "symmetry": "B1", "area_percent_of_strongest": 2, "kinetic_energy_and_motion": "S 58%, Sr 26%"}, {"frequency_cm-1": 206, "symmetry": "B2", "area_percent_of_strongest": 2, "kinetic_energy_and_motion": "S 80%"}, {"frequency_cm-1": 206, "symmetry": "B3", "area_percent_of_strongest": 2, "kinetic_energy_and_motion": "S 63%, Ge 21%"}, {"frequency_cm-1": 218, "symmetry": "A", "area_percent_of_strongest": 2, "kinetic_energy_and_motion": "Ge 44%, S 43%"}, {"frequency_cm-1": 221, "symmetry": "B3", "area_percent_of_strongest": 1, "kinetic_energy_and_motion": "S 50%, Ge 34%"}, {"frequency_cm-1": 263, "symmetry": "B3", "area_percent_of_strongest": 8, "kinetic_energy_and_motion": "Ge 57%, S 36%"}, {"frequency_cm-1": 266, "symmetry": "A", "area_percent_of_strongest": 46, "kinetic_energy_and_motion": "Ge 58%, S 34%"}, {"frequency_cm-1": 275, "symmetry": "B1", "area_percent_of_strongest": "<1", "kinetic_energy_and_motion": "Ge 71%"}, {"frequency_cm-1": 280, "symmetry": "B2", "area_percent_of_strongest": "<1", "kinetic_energy_and_motion": "Ge 71%, S 15%"}, {"frequency_cm-1": 327, "symmetry": "B1", "area_percent_of_strongest": "<1", "kinetic_energy_and_motion": "O 87%"}, {"frequency_cm-1": 332, "symmetry": "B2", "area_percent_of_strongest": "<1", "kinetic_energy_and_motion": "O 87%"}, {"frequency_cm-1": 398, "symmetry": "B1", "area_percent_of_strongest": 4, "kinetic_energy_and_motion": "S 86%"}, {"frequency_cm-1": 399, "symmetry": "B2", "area_percent_of_strongest": 3, "kinetic_energy_and_motion": "S 84%, Ge 16%"}, {"frequency_cm-1": 429, "symmetry": "A", "area_percent_of_strongest": 100, "kinetic_energy_and_motion": "S 71%, Ge 22%"}, {"frequency_cm-1": 431, "symmetry": "B3", "area_percent_of_strongest": 5, "kinetic_energy_and_motion": "S 71%, Ge 20%"}, {"frequency_cm-1": 450, "symmetry": "A", "area_percent_of_strongest": 25, "kinetic_energy_and_motion": "S 64%, Ge 35%"}, {"frequency_cm-1": 451, "symmetry": "B1", "area_percent_of_strongest": "<1", "kinetic_energy_and_motion": "S 62%, Ge 36%"}, {"frequency_cm-1": 454, "symmetry": "B2", "area_percent_of_strongest": "<1", "kinetic_energy_and_motion": "S 63%, Ge 33%"}, {"frequency_cm-1": 473, "symmetry": "B3", "area_percent_of_strongest": "<1", "kinetic_energy_and_motion": "S 62%, Ge 37%"}, {"frequency_cm-1": 508, "symmetry": "A", "area_percent_of_strongest": 3, "kinetic_energy_and_motion": "O 86%"}, {"frequency_cm-1": 510, "symmetry": "B3", "area_percent_of_strongest": "<1", "kinetic_energy_and_motion": "O 85%"}, {"frequency_cm-1": 536, "symmetry": "B1", "area_percent_of_strongest": "<1", "kinetic_energy_and_motion": "O 73%, Ge 26%"}, {"frequency_cm-1": 546, "symmetry": "B2", "area_percent_of_strongest": 2, "kinetic_energy_and_motion": "O 71%, Ge 27%"}, {"frequency_cm-1": 744, "symmetry": "A", "area_percent_of_strongest": "<1", "kinetic_energy_and_motion": "O 90%; stretches Ge–O"}, {"frequency_cm-1": 744, "symmetry": "B3", "area_percent_of_strongest": "<1", "kinetic_energy_and_motion": "O 91%; stretches Ge–O"}, {"frequency_cm-1": 813, "symmetry": "B1", "area_percent_of_strongest": "<1", "kinetic_energy_and_motion": "O 93%; stretches Ge–O"}, {"frequency_cm-1": 821, "symmetry": "B2", "area_percent_of_strongest": "<1", "kinetic_energy_and_motion": "O 93%; stretches Ge–O"}], "optical_modes_by_where_symmetry_allows_them": {"Raman": "15A", "Raman and infrared": "14B1 + 14B2 + 14B3"}, "mean_electronic_permittivity": 3.92}, "structure": {"cell": {"a": 4.69, "b": 8.106, "c": 12.205}, "sites": [["Sr", "4a", 0.1114, 0.0799, 0.1434], ["Ge", "4a", 0.2392, 0.3436, 0.5687], ["O", "4a", 0.022, 0.823, 0.0372], ["S", "4a", 0.0909, 0.4158, 0.0312], ["S", "4a", 0.1086, 0.2622, 0.7299]], "relaxed_in": "r²SCAN", "starting_structure": "a guess, made by putting other elements into another crystal's structure, and relaxing or resizing it with learned potentials"}, "ground_state": {"method": "r²SCAN", "program": "dft", "energy_above_hull_meV_per_atom": 0, "magnetic_order": "none"}, "notes_on_the_results": {"notes": ["Its lines under 50 cm⁻¹ aren't counted among the strongest, in the shares or in the efficiencies. They lie close to the laser's own line, and their areas go nearly as the inverse square of an unsure frequency. As calculated, and in percent of the strongest line above 50 cm⁻¹, those areas are under 1 at 44 and 3 at 48 cm⁻¹.", "In the vibration at 429 cm⁻¹, with the largest move of an atom taken as 0.1 Å, the first-order changes of length include +0.07 to +0.13 Å for Ge–S (2.16 Å long), −0.06 Å for Sr–O (2.49 Å long) and −0.06 to +0.02 Å for Sr–S (3.05 to 3.24 Å long, and changing most at 3.08).", "For the three strongest lines above 50 cm⁻¹, the sites with at least 15% of the kinetic energy are: S2 (51%), Ge (22%) and S1 (21%) in the A line at 429 cm⁻¹; Ge (58%), S2 (17%) and S1 (17%) in the A line at 266 cm⁻¹; S1 (49%), Ge (35%) and S2 (15%) in the A line at 450 cm⁻¹. An element's sites are numbered in the structure's order.", "Polar modes are given at their transverse frequencies, with only the Raman area that is scattered within about 15 cm⁻¹ of those. Their longitudinal and oblique waves scatter at other frequencies, up to 834 cm⁻¹, and are left out of the lines, the total and the shares."]}, "run_times": {"this_property": ["r²SCAN DFPT Γ-point phonons, permittivity and Born charges with their ground state (20 atoms, 24 k-points, further k-points of its own for the field's response): 75 s on 16 vCPUs (AMD EPYC).", "r²SCAN DFPT Raman tensors and χ⁽²⁾ with their ground state (20 atoms, 16 k-points, 30-point k-mesh for the density and further k-points of its own for the field's response): 3.0 min on 16 vCPUs (AMD EPYC).", "Together these used 67 vCPU-minutes."]}}